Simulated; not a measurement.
{"material": "P-42₁c Pd₄Se(100) on P4/nmm SrTiN₂(001)", "family": "metals on semiconductors and insulators", "design": {"substrate": "SrTiN2", "film": "Pd4Se", "fit": 1}, "method": "One abrupt interface between two stoichiometric slabs in vacuum, at 0 K, with the film strained to the substrate. Indices are on the axes of each space group's standard setting. Each crystal was relaxed beforehand in r²SCAN+rVV10 in VASP. The learned potential PET-MAD ranked its faces and endings, and with D3 chose the arrangement, and but for magnetic metals and some other magnets set the film's thinning and inner displacements and each slab's far face, which DFT holds as they are. r²SCAN+rVV10 in our DFT code (PAW, 480 eV, dipole correction) relaxed up to 6 Å on each side of the interface, and the same atoms of each slab alone, for up to three pairs of endings. The values are those of the pair with the highest work of separation less the cost of its two cuts, which is the potential's less what the bare slabs gain in DFT. Band edges are those of the unstrained bulk crystals in HSE06, plus any spin–orbit shift from r²SCAN in VASP, lined up by the atoms' potentials in each slab's middle, and followed to the interface along any field there.", "check_against_measurements": {"summary": "The barriers were compared with published measurements on 249 pairs, whatever face was measured and with a pair's two barriers related by its measured gap, and were 0.45 eV off for electrons and 0.53 for holes (root mean square), with the largest misses on wide gaps. Their differences between two substrates under one metal beat predicting none, though for electrons only narrowly without the gaps of over 5 eV, but those between two metals on one substrate didn't: they were 0.44 eV off against 0.38, though 70% of those measured at 0.2 eV or more had the right sign. The works were compared with those of 62 pairs, mostly from liquid drops on ceramics or glass and then raised by 28% (the median by which the solid metals' calculated surface energies exceed their liquids' measured surface tensions), and were 0.76 J/m² too high on average, most of all on nitrides, SiC and diamond, and their differences were worse than predicting none (1.04 against 0.54 J/m²). The dipole is unchecked. Where two metals' barriers were calculated to differ by 0.65 eV or more, the measured difference was typically a third of that, so a ranking of metals is the calculation's, and may not hold in real contacts. The 25 electron barriers that were calculated at 0.6 eV or less, with 1.5 eV or more for holes, were 0.5 eV too low on average. About a fifth of the library was added after this comparison: most of its magnets, ordered alloys and semimetals, every crystal of over 24 atoms, and those with Pr, Nd or a noble gas. Eleven electron barriers with those metals, seven of them Cr's, were then 0.77 eV off, or 0.43 without Cr on BN, which was 2.2 eV too low. Three more were stopped unfinished.", "properties": {"electron barrier": {"bar": "missed, with an error in a change of substrate of 0.63 eV, against a bar of 0.40 and 1.31 for predicting no change", "least_change_taken_as_resolved": "0.65 eV"}, "hole barrier": {"bar": "missed, with an error in a change of substrate of 0.80 eV, against a bar of 0.40 and 1.71 for predicting no change", "least_change_taken_as_resolved": "0.8 eV"}}, "failed": {"a barrier's change between two metals on one substrate": "an error of 0.44 eV, against a bar of 0.40 and 0.38 for predicting no change", "work of separation": "an error in a change of 1.04 J/m², against a bar of 0.45 and 0.54 for predicting no change"}}, "known_limit": "Against measurements of liquid metals on crystals with a gap, this method's works of separation did worse than predicting no change. They are those of ideal, clean faces, and can be many times the measured ones, above all on diamond, SiC and nitrides.", "warnings": ["Nothing tests how far the two crystals would react in time, or whether this interface could be grown. Other faces, endings or oxygen contents can give very different values."], "substrate": {"formula": "SrTiN2", "space_group": "P4/nmm", "lattice_lengths_A": [3.877, 3.877, 7.692], "face": "(001)", "cells_in_the_ending": 1, "outer_planes_before_relaxing": "SrN, Ti at 1.9 Å, N₂ at 2.6 Å", "on_the_relaxed_bare_face": "each element's outermost atom lies at a depth of 0.0 Å for Sr, 0.1 Å for N and 1.9 Å for Ti", "hse06_gap_eV": 1.92, "r2scan_rvv10_gap_without_spin_orbit_coupling_eV": 1.15, "spin_orbit_coupling_included": true, "bare_ionisation_energy_eV": 3.2, "bare_electron_affinity_eV": 1.29}, "film": {"formula": "Pd4Se", "space_group": "P-42_1c", "lattice_lengths_A": [5.255, 5.255, 5.677], "face": "(100)", "cells_in_the_ending": 1, "outer_planes_before_relaxing": "Pd, Pd₂ at 0.6 Å, Pd at 1.3 Å, Se at 2.0 Å", "on_the_relaxed_bare_face": "each element's outermost atom lies at a depth of 0.0 Å for Pd and 1.6 Å for Se", "note": "The lattice lengths are the unstrained crystal's, and the bare levels the strained film's.", "bare_work_function_eV": 4.86}, "fit": "1 cell of Pd₄Se(100) on 2 of SrTiN₂(001), with [001] along [110], in 30.1 Å² and 73 atoms; the film is strained by +4.3% and −3.4% in the plane and −0.1% along its normal", "values": {"electron_barrier_eV": 0.89, "hole_barrier_eV": 1.03, "work_of_separation_J_per_m2": 1.99, "shortest_distance_across_A": 2.06, "interface_dipole_eV": 2.69}, "standard_errors": {}, "definitions": {"electron_barrier_eV": "The substrate's conduction edge less the Fermi level.", "hole_barrier_eV": "The Fermi level less the substrate's valence edge.", "work_of_separation_J_per_m2": "The energy to part the interface into two relaxed slabs, with the film still strained.", "shortest_distance_across_A": "The shortest distance between an atom of the substrate and one of the film.", "interface_dipole_eV": "How far joining raises the film's levels against the substrate's, from where a common vacuum level puts them."}, "search": ["the learned potential PET-MAD, with D3's dispersion, relaxed 32 placings of 2 pairs of endings, and has a work of separation of 2.11 J/m² for this one", "SrTiN₂ ends, before relaxing and in one cell of its face, in SrN, Ti at 1.9 Å, N₂ at 2.6 Å", "Pd₄Se ends, before relaxing and in one cell of its face, in Pd, Pd₂ at 0.6 Å, Pd at 1.3 Å, Se at 2.0 Å"], "other_endings": ["in the same DFT with Pd₄Se ending in Se, Pd at 0.7 Å, Pd₂ at 1.3 Å, Pd at 2.0 Å, which ranks 0.85 J/m² behind: electron barrier 0.64 eV, hole barrier 1.28 eV, dipole +3.25 eV and work of separation 1.14 J/m², with a bare work function of 5.17 eV for Pd₄Se and Se–N nearest across (its joined cell's furthest atom, of Pd, moved 1.38 Å; less sure, for a rearranged joined cell)"], "bonding": "shortest distance across 2.06 Å (Pd–N, the film's atom first); contacts within 1.17 times their covalent radii and 0.7 Å of both atoms' shortest: Pd–N 6.7 per nm² at 2.06–2.16 Å, Pd–Sr 6.7 per nm² at 3.04–3.33 Å, Se–Sr 3.3 per nm² at 3.54 Å", "structure": {"cell_A": [[3.877, 3.877, 0.0], [-3.877, 3.877, 0.0], [0.0, 0.0, 48.0]], "symbols": "Sr N Ti N N Ti N Sr Sr N Ti N N Ti N Sr Sr N Ti N N Ti N Sr Sr N Ti N N Ti N Sr Sr N Ti N N Ti N Sr Sr N Ti N N Ti N Sr Se Pd Pd Pd Pd Se Pd Pd Pd Pd Se Pd Pd Pd Pd Se Pd Pd Pd Pd Se Pd Pd Pd Pd", "substrate_atoms": 48, "positions_from_the_learned_potential_A": [[0.01, 1.94, 6.63], [-1.93, 3.88, 6.79], [-1.94, 3.88, 8.6], [3.87, 3.88, 9.26], [1.93, 1.94, 9.26], [-0.0, 1.94, 9.92], [0.0, 1.94, 11.75], [-1.94, 3.88, 11.85], [0.0, 1.94, 14.34], [-1.94, 3.88, 14.45], [-1.94, 3.88, 16.28], [0.0, 0.0, 16.94], [1.94, 1.94, 16.94], [0.0, 1.94, 17.61], [0.0, 1.94, 19.44], [-1.94, 3.88, 19.55], [0.0, 1.94, 22.04], [-1.94, 3.88, 22.14], [-1.93, 3.87, 23.97], [-0.0, 0.0, 24.56], [1.94, 1.94, 24.56], [0.03, 1.92, 25.29], [0.07, 1.9, 27.09], [-1.81, 3.74, 27.32], [0.01, 5.82, 6.63], [1.94, 3.88, 6.79], [1.94, 3.88, 8.6], [-0.0, 3.88, 9.26], [1.93, 5.82, 9.26], [-0.0, 5.82, 9.92], [-0.0, 5.82, 11.75], [1.94, 3.88, 11.85], [-0.0, 5.82, 14.34], [1.94, 3.88, 14.45], [1.94, 3.88, 16.28], [0.0, 3.88, 16.94], [-1.94, 1.94, 16.94], [-0.0, 5.82, 17.61], [-0.0, 5.82, 19.44], [1.94, 3.88, 19.55], [-0.0, 5.82, 22.04], [1.94, 3.88, 22.14], [1.93, 3.89, 23.97], [-0.0, 3.88, 24.69], [-1.94, 1.94, 24.69], [-0.02, 5.85, 25.31], [-0.08, 5.89, 27.11], [1.85, 3.97, 27.31], [-2.43, 3.68, 41.37], [-0.2, 4.14, 40.54], [-1.66, 1.72, 40.12], [-0.38, 6.82, 39.92], [1.11, 1.41, 39.55], [1.45, 3.7, 38.76], [-1.0, 3.48, 38.03], [0.59, 5.74, 37.51], [-0.61, 0.69, 37.32], [1.69, 2.23, 36.8], [-2.47, 3.72, 36.11], [-0.08, 4.0, 35.45], [-1.63, 1.68, 34.92], [-0.42, 6.75, 34.68], [1.17, 1.39, 34.21], [1.32, 3.72, 33.45], [-1.17, 3.43, 32.82], [0.4, 5.7, 32.29], [-0.54, 0.69, 32.27], [1.68, 2.35, 31.41], [-2.7, 3.68, 30.76], [-0.35, 3.83, 30.22], [1.98, 5.13, 30.08], [-0.38, 6.34, 29.2], [0.55, 1.55, 29.07]], "relaxed_positions_A": [[0.01, 1.94, 6.63], [-1.93, 3.88, 6.79], [-1.94, 3.88, 8.6], [3.87, 3.88, 9.26], [1.93, 1.94, 9.26], [-0.0, 1.94, 9.92], [0.0, 1.94, 11.75], [-1.94, 3.88, 11.85], [0.0, 1.94, 14.34], [-1.94, 3.88, 14.45], [-1.94, 3.88, 16.28], [0.0, 0.0, 16.94], [1.94, 1.94, 16.94], [0.0, 1.94, 17.61], [0.0, 1.94, 19.44], [-1.94, 3.88, 19.55], [0.0, 1.94, 22.04], [-1.94, 3.88, 22.14], [-1.93, 3.88, 23.97], [0.0, 0.0, 24.59], [1.94, 1.94, 24.58], [0.03, 1.93, 25.28], [0.06, 1.92, 27.09], [-1.82, 3.76, 27.3], [0.01, 5.82, 6.63], [1.94, 3.88, 6.79], [1.94, 3.88, 8.6], [-0.0, 3.88, 9.26], [1.93, 5.82, 9.26], [-0.0, 5.82, 9.92], [0.0, 5.82, 11.75], [1.94, 3.88, 11.85], [0.0, 5.82, 14.34], [1.94, 3.88, 14.45], [1.94, 3.88, 16.28], [0.0, 3.88, 16.94], [-1.94, 1.94, 16.94], [0.0, 5.82, 17.61], [0.0, 5.82, 19.44], [1.94, 3.88, 19.55], [0.0, 5.82, 22.04], [1.94, 3.88, 22.14], [1.94, 3.89, 23.96], [0.0, 3.88, 24.66], [-1.94, 1.94, 24.66], [-0.02, 5.84, 25.3], [-0.06, 5.88, 27.12], [1.88, 3.95, 27.28], [-2.46, 3.65, 41.38], [-0.23, 4.11, 40.55], [-1.69, 1.7, 40.13], [-0.41, 6.8, 39.93], [1.08, 1.38, 39.56], [1.42, 3.67, 38.77], [-1.03, 3.45, 38.04], [0.56, 5.71, 37.52], [-0.64, 0.66, 37.33], [1.66, 2.2, 36.81], [-2.5, 3.69, 36.12], [-0.11, 3.97, 35.46], [-1.65, 1.65, 34.93], [-0.45, 6.72, 34.69], [1.13, 1.35, 34.21], [1.29, 3.7, 33.46], [-1.17, 3.4, 32.84], [0.43, 5.71, 32.3], [-0.56, 0.65, 32.26], [1.68, 2.28, 31.45], [-2.7, 3.69, 30.73], [-0.33, 3.82, 30.28], [1.98, 5.13, 30.08], [-0.39, 6.31, 29.21], [0.55, 1.57, 29.06]], "largest_force_eV_per_A": 0.038}, "run_times": ["structure search with the learned potential PET-MAD and D3 (73 atoms): 139 s on 16 vCPUs (AMD EPYC).", "r²SCAN+rVV10 potentials and edges of a bulk crystal in our DFT code (8 atoms): 14 s on 16 vCPUs (AMD EPYC).", "HSE06 band edges of a bulk crystal in our DFT code (8 atoms): 4 s on 16 vCPUs (AMD EPYC).", "r²SCAN+rVV10 relaxation of a slab in our DFT code, 5 runs (25 to 73 atoms): 38 to 545 s each on 16 vCPUs (AMD EPYC).", "r²SCAN+rVV10 single point of a slab in our DFT code, 5 runs (25 to 73 atoms): 39 to 205 s each on 16 vCPUs (AMD EPYC, Intel Xeon)."]}